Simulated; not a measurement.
{"reaction": "Sc(Me-amd)Cp2 + HI → ScCp2I + HMe-amd", "what": "Protolysis in the gas: the I of HI takes the place of Me-amd on Sc, and that leaves with its H.", "abbreviations": {"HMe-amd": "N,N'-dimethylacetamidine, C4H10N2", "Me-amd": "N,N'-dimethylacetamidinate, C4H9N2", "Cp": "cyclopentadienyl, C5H5"}, "about": "One reaction of two uncharged molecules in the gas. The first is a precursor for atomic layer or chemical vapour deposition, a fragment of one or the product of its earlier exchanges, and the other a co-reactant, etchant, by-product or radical that it may meet. Such reactions run where doses overlap, and are only analogues of those on a surface. The reaction was listed by rule, so the same pair may react faster in another way, and its molecules may never have been made. Each is taken as a monomer, though some, such as BH3 and many of Al's, dimerise. Formulas show which atoms are joined, and no multiple bonds.", "method": {"program": "PySCF 2.15.1, in Gaussian basis sets with density fitting. Elements beyond Kr have scalar-relativistic core potentials, and lighter ones no relativity.", "search": "The learned potential OrbMol-v2 searched each molecule's shapes, conformers and spins. It sought the path from random guesses with the bonds half made, and by drawing the free molecules together, and followed each saddle down on both sides. Isomers of one complex are taken to interconvert freely.", "structures": "The lowest few forms of each molecule and the lowest path's saddles were relaxed in ωB97X-D3(BJ), in def2-TZVP with def2-SVP on C and H. So were that path's intermediates, and the reactants' complex and the deepest one where the potential binds them by over 34 kJ/mol, in one whole spin. That functional also gave the harmonic vibrations (by finite differences), the dipoles, the Mayer bond orders and the Hirshfeld charges, whose free atoms are spherical, spin-restricted Hartree–Fock ones.", "energies": "Single points on those structures in def2-TZVPD, with no counterpoise correction. ωB97M-V is the main method, and each molecule has the spin that is lowest in it. Open shells are unrestricted, and so is a singlet saddle, pair's complex or molecule with a partly filled d shell, where ωB97X-D3(BJ) finds that lower. Those states were tested for stability only in that functional, from which the others start. The d⁰ molecules of Cr, Ru and Os were tested too, unless a doubt says otherwise, but are taken as open shells only where all four functionals prefer that by 8 kJ/mol or more, since exact exchange favours it. Other singlet molecules are restricted and untested. r²SCAN has no exact exchange, and usually puts barriers too low. Spin–orbit coupling is left out, but for the levels of free O, OH and halogen atoms, which are from separate first-order PBE0 runs in our DFT code.", "thermal_terms": "Ideal gases at 1 bar, of rigid rotors with unscaled harmonic vibrations, each in one conformer. The entropy of modes under about 100 cm⁻¹ is damped by Grimme's formula. All the methods share these terms.", "rates": "Transition-state theory from the free reactants over each saddle, with Eckart's tunnelling. That is in series with their meeting, as hard spheres 5 Å across, and with the products' parting, by detailed balance with such a meeting (or for a single product, with its falling apart at kT/h). They're forward rates, in the limit of high pressure, with any complex in a steady state. An error of 10 kJ/mol changes one eightfold at 300 °C. The shared entropies' error can be tenfold too, and isn't in the spread."}, "known_errors": ["Against measurements on small molecules, ωB97M-V missed three of our five marks. Its reaction enthalpies are off by 7 kJ/mol on average (8%) in 27 cases with no transition metal, which passed, and by 20 (24%) in 14 with one, which missed. Its 16 rates of abstraction are off threefold on average, which passed. Its 12 other rates are off twentyfold, and their changes between like cases by 106%, which missed. The worst are its only two of transition metals: Ti(NMe2)4 with NH3 is ten million times too slow, for no known reason, and Fe(CO)4 with H2, which changes spin, 20,000 times too fast. Its 20 activation energies are off by 7 kJ/mol (42%), which missed. In that order CCSD(T), which lacks that Ti case, is off by 6%, 16%, elevenfold, eightfold and 21%. Four more cases have no calculated rate. Nearly all the rates are of silanes and germanes, and none is of Mo, W, Ru, Rh or Ir, nor of an exchange between centres, a silylation, an addition to an oxo or a transfer of O.", "In 47 random cases with a rate, most of them small, a separate search from other random starts gave one over ten times higher in 1 (2%), by 300,000 times, and over ten times lower in 2.", "DFT refines only the potential's lowest saddle for a stage, unless that fails. "], "molecules": {"Sc(Me-amd)Cp2": {"spin": "singlet", "reacting_bonds": ["Sc–N 2.18 Å, order 0.58; summed over that group's 2 donor atoms, 1.16"], "charges_e": ["Sc +0.42"], "dipole_D": 2.59, "symmetry_number": 1}, "HI": {"spin": "singlet", "reacting_bonds": ["H–I 1.61 Å, order 0.99"], "dipole_D": 0.51, "symmetry_number": 1}, "ScCp2I": {"spin": "singlet", "reacting_bonds": ["Sc–I 2.72 Å, order 0.99"], "charges_e": ["Sc +0.40"], "dipole_D": 4.42, "symmetry_number": 1}, "HMe-amd": {"spin": "singlet", "reacting_bonds": ["H–N 1.00 Å, order 0.97"], "dipole_D": 2.53, "symmetry_number": 1}}, "reaction_enthalpy_at_298_K_kJ_mol": {"ωB97M-V": -14.6, "PW6B95-D3(BJ)": -20.4, "PBE0-D3(BJ)": -23.0, "r²SCAN-D4": -13.4, "range": "9.6 kJ/mol, 54% of their mean size", "signs": "agree"}, "of_which_zero_point_kJ_mol": 18.2, "reaction_entropy_at_298_K_J_mol_K": 34.9, "ωB97M-V_reaction_free_energy_at_1_bar_kJ_mol": {"100 °C": -28.4, "200 °C": -32.9, "300 °C": -37.3, "400 °C": -41.8}, "paths": [{"whole_spin": "singlet", "tries": 396, "path": "The lowest that one search found. A lower one may exist.", "another_search": "Those tries were in two searches, and the other's path is 4.5 powers of ten slower at 300 °C in ωB97M-V.", "stages": [{"saddle_between": "the reactants' complex and an intermediate that of the reacting bonds has only the old Sc–N and the new H–N, by descents on the potential, whose saddle is like this one", "imaginary_mode_cm-1": "101i", "enthalpy_over_the_free_reactants_at_298_K_kJ_mol": {"ωB97M-V": -10.6, "PW6B95-D3(BJ)": -12.1, "PBE0-D3(BJ)": -10.5, "r²SCAN-D4": -7.0, "range": "5.1 kJ/mol, 51% of their mean size", "signs": "agree"}, "of_which_zero_point_kJ_mol": 1.9, "entropy_at_298_K_J_mol_K": -138.0, "parting": ["Sc–N 2.18 Å, order 0.58; summed over that group's 2 donor atoms, 1.15", "H–I 1.61 Å, order 0.98"], "forming": ["Sc–I 5.20 Å, order 0.00", "H–N 3.70 Å, order 0.00"], "charge_on_the_first_reactants_atoms_e": -0.06, "structure_Å": "Sc 0.00 0.00 0.00; C -0.84 1.57 -2.97; H -1.68 2.29 -2.98; H -0.83 1.06 -3.95; H 0.09 2.15 -2.89; N -0.92 0.64 -1.87; C -1.95 -0.17 -1.70; C -3.14 -0.15 -2.63; H -3.68 0.81 -2.51; H -3.84 -0.97 -2.43; H -2.81 -0.21 -3.68; N -1.85 -0.96 -0.64; C -2.90 -1.85 -0.22; H -2.59 -2.36 0.70; H -3.85 -1.33 0.02; H -3.13 -2.64 -0.96; C 2.28 -0.31 -0.91; H 2.79 0.55 -1.36; C 1.45 -1.23 -1.59; H 1.18 -1.19 -2.65; C 0.98 -2.18 -0.65; H 0.30 -3.00 -0.86; C 1.52 -1.84 0.61; H 1.36 -2.37 1.55; C 2.34 -0.69 0.45; H 2.90 -0.18 1.23; C 0.65 1.89 1.45; H 1.64 2.31 1.34; C 0.29 0.82 2.32; H 0.96 0.28 2.98; C -1.10 0.57 2.16; H -1.68 -0.20 2.67; C -1.60 1.49 1.20; H -2.62 1.53 0.83; C -0.52 2.30 0.77; H -0.58 3.09 0.01; I -1.12 -3.22 -3.92; H -2.63 -3.31 -3.38"}, {"saddle_between": "an intermediate that of the reacting bonds has only the old Sc–N and the new H–N and the products' complex, by descents in DFT", "imaginary_mode_cm-1": "38i", "enthalpy_over_the_free_reactants_at_298_K_kJ_mol": {"ωB97M-V": -46.3, "PW6B95-D3(BJ)": -44.5, "PBE0-D3(BJ)": -48.7, "r²SCAN-D4": -39.8, "range": "8.9 kJ/mol, 20% of their mean size", "signs": "agree"}, "of_which_zero_point_kJ_mol": 24.3, "entropy_at_298_K_J_mol_K": -191.0, "parting": ["Sc–N 2.30 Å, order 0.42; summed over that group's 2 donor atoms, 0.81", "H–I 2.41 Å, order 0.28"], "forming": ["Sc–I 4.18 Å, order 0.12", "H–N 1.05 Å, order 0.80"], "charge_on_the_first_reactants_atoms_e": 0.49, "structure_Å": "Sc 0.00 0.00 0.00; C -0.66 0.85 -3.29; H -1.47 1.12 -4.00; H -0.17 -0.07 -3.63; H 0.05 1.68 -3.27; N -1.17 0.69 -1.92; C -2.13 -0.36 -1.76; C -3.33 -0.43 -2.66; H -3.71 0.58 -2.85; H -4.13 -1.05 -2.22; H -3.04 -0.87 -3.63; N -1.81 -1.15 -0.82; C -2.62 -2.31 -0.46; H -2.15 -2.81 0.40; H -3.64 -2.01 -0.18; H -2.67 -3.03 -1.29; C 1.94 -0.17 -1.49; H 2.06 0.59 -2.27; C 1.25 -1.40 -1.60; H 0.75 -1.78 -2.49; C 1.31 -2.06 -0.35; H 0.87 -3.02 -0.11; C 2.05 -1.24 0.54; H 2.27 -1.46 1.58; C 2.43 -0.06 -0.16; H 2.99 0.78 0.24; C 0.44 0.75 2.29; H 1.46 0.74 2.66; C -0.49 -0.32 2.38; H -0.32 -1.29 2.85; C -1.70 0.12 1.79; H -2.63 -0.46 1.72; C -1.51 1.43 1.29; H -2.23 2.06 0.76; C -0.18 1.82 1.61; H 0.27 2.78 1.33; I -0.66 3.89 -1.40; H -1.50 1.64 -1.63"}], "lowest_complexes_found": [{"what": "the products' complex", "enthalpy_over_the_free_reactants_at_298_K_kJ_mol": {"ωB97M-V": -129.6, "PW6B95-D3(BJ)": -136.8, "PBE0-D3(BJ)": -137.4, "r²SCAN-D4": -126.3, "range": "11.1 kJ/mol, 8% of their mean size", "signs": "agree"}, "entropy_at_298_K_J_mol_K": -172.8, "parting": ["Sc–N 2.32 Å, order 0.42", "H–I 2.42 Å, order 0.18"], "forming": ["Sc–I 2.85 Å, order 0.79", "H–N 1.02 Å, order 0.90"], "charge_on_the_first_reactants_atoms_e": 0.2}, {"what": "an intermediate that of the reacting bonds has only the old Sc–N and the new H–N", "enthalpy_over_the_free_reactants_at_298_K_kJ_mol": {"ωB97M-V": -65.4, "PW6B95-D3(BJ)": -60.1, "PBE0-D3(BJ)": -68.2, "r²SCAN-D4": -58.4, "range": "9.8 kJ/mol, 16% of their mean size", "signs": "agree"}, "entropy_at_298_K_J_mol_K": -172.8, "parting": ["Sc–N 2.25 Å, order 0.46; summed over that group's 2 donor atoms, 0.88", "H–I 2.31 Å, order 0.37"], "forming": ["Sc–I 4.87 Å, order 0.05", "H–N 1.06 Å, order 0.75"], "charge_on_the_first_reactants_atoms_e": 0.5}]}], "rates": {"°C": [100, 200, 300, 400], "log10_rate_constant_cm3_per_molecule_and_s": {"ωB97M-V": [-12.3, -12.5, -12.7, -12.9], "PW6B95-D3(BJ)": [-12.1, -12.4, -12.6, -12.8], "PBE0-D3(BJ)": [-12.3, -12.5, -12.7, -12.8], "r²SCAN-D4": [-12.8, -12.9, -13.1, -13.2], "range": [0.7, 0.5, 0.5, 0.4]}, "ωB97M-V_log10_chance_per_collision": [-2.6, -2.9, -3.2, -3.4], "ωB97M-V_limited_at_300_°C_by": "a saddle", "ωB97M-V_tunnelling_factor_at_the_highest_saddle": [1.0, 1.0, 1.0, 1.0]}, "doubts": ["Some of these results are doubtful; see the notes after them."], "notes_on_the_results": {"doubts": ["Only one of the two searches found the lowest saddle, and it found no other near it. So this pair's saddles are easily missed, and a far lower one may exist.", "Its highest saddle lies below the free reactants in electronic energy, where transition-state theory overstates the rate. No barrier was sought on the way into the complex before it."]}, "run_times": ["search over shapes, conformers and spins, with the learned potential OrbMol-v2 (36 atoms): 373 s on 16 vCPUs (AMD EPYC).", "ωB97X-D3(BJ) relaxations and vibrations, and single points in four functionals, in PySCF (36 atoms): 10,709 s on 16 vCPUs (AMD EPYC).", "search over shapes, conformers and spins, with the learned potential OrbMol-v2, 3 runs (2 to 22 atoms): 7 to 128 s each on 4 vCPUs (AMD EPYC, Intel Xeon).", "ωB97X-D3(BJ) relaxations and vibrations, and single points in four functionals, in PySCF (2 atoms): 11 s on 4 vCPUs (AMD EPYC).", "ωB97X-D3(BJ) relaxations and vibrations, and single points in four functionals, in PySCF, 2 runs (16 to 22 atoms): 518 to 3,303 s each on 8 vCPUs (AMD EPYC, Intel Xeon).", "search for a reaction's path, with the learned potential OrbMol-v2, 2 runs (38 atoms): 5,740 to 8,847 s each on 16 vCPUs (AMD EPYC).", "ωB97X-D3(BJ) saddle search and vibrations, and single points in four functionals, in PySCF, 4 runs (38 atoms): 5,750 to 40,866 s each on 32 vCPUs (Intel Xeon).", "ωB97X-D3(BJ) relaxation of a complex, its vibrations, and single points in four functionals, in PySCF, 4 runs (38 atoms): 5,956 to 11,732 s each on 32 vCPUs (AMD EPYC, Intel Xeon)."]}